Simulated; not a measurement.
{"series": "Diffusion of Sn in place of Rh, with one Rh vacancy, along grain boundaries of RhAl (CsCl type)", "what_changes": "the boundary", "about": "These values are gathered from the members' own records, and the series may have further members that aren't given here. A pair of members is compared in the methods that have both. The methods disagree on it if two put it in opposite orders, each by more than any stated margin, and it's otherwise too close to tell if one is within that margin. Signs are counted likewise. A percentage is null where the mean size is within the margin. Agreement between methods doesn't show that they're right.", "quantities": [{"quantity": "migration barrier in the easiest direction, in eV", "methods_and_checks": ["r²SCAN forms and saddles in the DFT code, from a learned potential's search, with the other methods as single points on those structures, scaled to their own lattices. They're at 0 K, with one defect in a small periodic cell. Each migration barrier counts from the lowest state in its own cell, so a boundary that binds the mover can have a higher one than the crystal and still carry more. A migration barrier leaves out the cost of forming the defect. Antisites weren't sought beside a guest, while one of the host's own defects stands for any small group that was found with that atom less or more. Too few measurements could be compared to pass or fail our migration barriers in conducting compounds. The mean error of r²SCAN was 1.56 eV for 3 loosely measured activation energies of guests in films of TiN (205% of their size, with all of ours too high). Such measurements disagree widely, and a film may have open gaps between its grains."], "members": [{"member": "Σ3 (112)[1-10] symmetric tilt boundary", "note": "At the boundary its lowest form is Al on Rh, Sn on Al and an empty site of Rh, which in r²SCAN is 0.78 eV under the lowest listed one with no antisite. For Sn in place of Rh, with one Rh vacancy, at the boundary: in this narrow cell it can travel through its periodic image, by a closed row of displaced atoms or by leaving a part of itself behind, which is no lone defect's route. Such forms, and the hops whose proposed paths do so, were set aside. For Sn in place of Rh, with one Rh vacancy, at the boundary: its lowest form has an atom on another element's site, and might come apart. Such forms weren't sought systematically, so other cells may have one that was missed. In r²SCAN, at the relaxations' settings, it lies 0.13 eV under the lowest relaxed form with none, from which its barriers would be that much lower. For Sn in place of Rh, with one Rh vacancy, at the boundary: its route along [1-10] passes a form with an atom on another element's site, and such routes weren't sought systematically.", "r²SCAN": 3.56, "PBEsol": 3.48, "RPBE": 3.14}, {"member": "Σ5 (310)[001] symmetric tilt boundary", "r²SCAN": 2.02, "PBEsol": 2.09, "RPBE": 1.86}, {"member": "Σ3 (111)[1-10] symmetric tilt boundary", "note": "For Sn in place of Rh, with one Rh vacancy, at the boundary: its route along [1-10] passes a form with an atom on another element's site, and such routes weren't sought systematically.", "r²SCAN": 1.76, "PBEsol": 1.7, "RPBE": 1.47}], "agreement": {"margin": 0.05, "all methods": {"on_each_member's_sign": {"agree": 3, "disagree": 0}, "on_each_pair's_order": {"agree": 3, "disagree": 0}}, "PBEsol against r²SCAN": {"on_each_member's_sign": {"agree": 3, "disagree": 0}, "on_each_pair's_order": {"agree": 3, "disagree": 0}, "mean_difference": -0.0233, "mean_absolute_difference_as_percent_of_the_mean_size": 2.9, "mean_absolute_difference_in_changes_between_members_as_percent_of_their_mean_size": 8.3}, "RPBE against r²SCAN": {"on_each_member's_sign": {"agree": 3, "disagree": 0}, "on_each_pair's_order": {"agree": 3, "disagree": 0}, "mean_difference": -0.29, "mean_absolute_difference_as_percent_of_the_mean_size": 11.9, "mean_absolute_difference_in_changes_between_members_as_percent_of_their_mean_size": 14.4}}}, {"quantity": "segregation energy of the lowest state, in eV (negative where it's bound)", "methods_and_checks": ["r²SCAN forms and saddles in the DFT code, from a learned potential's search, with the other methods as single points on those structures, scaled to their own lattices. They're at 0 K, with one defect in a small periodic cell. Each migration barrier counts from the lowest state in its own cell, so a boundary that binds the mover can have a higher one than the crystal and still carry more. A migration barrier leaves out the cost of forming the defect. Antisites weren't sought beside a guest, while one of the host's own defects stands for any small group that was found with that atom less or more. Too few measurements could be compared to pass or fail our migration barriers in conducting compounds. The mean error of r²SCAN was 1.56 eV for 3 loosely measured activation energies of guests in films of TiN (205% of their size, with all of ours too high). Such measurements disagree widely, and a film may have open gaps between its grains. "]}, {"quantity": "migration barrier in the easiest direction less the perfect crystal's, in eV", "methods_and_checks": ["r²SCAN forms and saddles in the DFT code, from a learned potential's search, with the other methods as single points on those structures, scaled to their own lattices. They're at 0 K, with one defect in a small periodic cell. Each migration barrier counts from the lowest state in its own cell, so a boundary that binds the mover can have a higher one than the crystal and still carry more. A migration barrier leaves out the cost of forming the defect. Antisites weren't sought beside a guest, while one of the host's own defects stands for any small group that was found with that atom less or more. Too few measurements could be compared to pass or fail our migration barriers in conducting compounds. The mean error of r²SCAN was 1.56 eV for 3 loosely measured activation energies of guests in films of TiN (205% of their size, with all of ours too high). Such measurements disagree widely, and a film may have open gaps between its grains."]}, {"quantity": "activation energy of that mover's dilute flux in the easiest direction less the perfect crystal's, in eV (with the segregation energy counted)", "methods_and_checks": ["r²SCAN forms and saddles in the DFT code, from a learned potential's search, with the other methods as single points on those structures, scaled to their own lattices. They're at 0 K, with one defect in a small periodic cell. Each migration barrier counts from the lowest state in its own cell, so a boundary that binds the mover can have a higher one than the crystal and still carry more. A migration barrier leaves out the cost of forming the defect. Antisites weren't sought beside a guest, while one of the host's own defects stands for any small group that was found with that atom less or more. Too few measurements could be compared to pass or fail our migration barriers in conducting compounds. The mean error of r²SCAN was 1.56 eV for 3 loosely measured activation energies of guests in films of TiN (205% of their size, with all of ours too high). Such measurements disagree widely, and a film may have open gaps between its grains. "]}]}